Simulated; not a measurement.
{"series": "Adsorption of EtSH on bare TiO₂ and SrTiO₃", "what_changes": "the form and face", "about": "These values are gathered from the members' own records, and the series may have further members that aren't given here. A pair of members is compared in the methods that have both. The methods disagree on it if two put it in opposite orders, each by more than any stated margin, and it's otherwise too close to tell if one is within that margin. Signs are counted likewise. A percentage is null where the mean size is within the margin. Agreement between methods doesn't show that they're right.", "quantities": [{"quantity": "adsorption energy, in eV", "methods_and_checks": ["Plane-wave PAW DFT, with one adsorbate in a periodic slab's cell. A learned potential proposed the poses, r²SCAN+rVV10 relaxed the best, and the other functionals took its lowest structure, which they relaxed again on metals and left as it was elsewhere, so another form may be lower in them. Each value is for the lowest structure found in which the adsorbate stays whole, counted from the clean slab and the free adsorbate, and is negative for binding. A member that reacted in every start, or in effect in its lowest structure, is missing. Reactions weren't searched for and no barrier was calculated, so a member with no remark on a lower product may be only metastable too. Members can also differ in their cell, as each one's coverage shows, and unlike surfaces in their slab's thickness and in how fully they're ended."], "members": [{"member": "bare rutile TiO₂(110)", "note": "0.9 per nm²; S bonded to the surface's Ti at 2.65 Å, hydrogen-bonded; its class is unchecked against measurements", "r²SCAN+rVV10": -1.21, "rev-vdW-DF2": -1.06, "RPBE-D3": -1.05, "HSE06-D3": -1.34, "ωB97M-V": -1.21}, {"member": "bare anatase TiO₂(101)", "note": "0.9 per nm²; S bonded to the surface's Ti at 2.71 Å; its class is unchecked against measurements", "r²SCAN+rVV10": -1.02, "rev-vdW-DF2": -0.89, "RPBE-D3": -0.89, "HSE06-D3": -1.11, "ωB97M-V": -1.0}, {"member": "bare anatase TiO₂(001)", "note": "0.8 per nm²; S bonded to the surface's Ti at 2.58 Å, with 1 Ti–O bond of the slab opened; counted from a metastable form of the clean slab; the search also met a lower product of a reaction, at -1.83 eV in r²SCAN+rVV10; its class is unchecked against measurements", "r²SCAN+rVV10": -1.12, "rev-vdW-DF2": -0.98, "RPBE-D3": -1.03, "HSE06-D3": -1.34, "ωB97M-V": -1.13}, {"member": "bare tetragonal SrTiO₃(001), TiO₂-ended", "note": "0.8 per nm²; S bonded to the surface's Ti at 2.66 Å; its class is unchecked against measurements", "r²SCAN+rVV10": -1.05, "rev-vdW-DF2": -0.91, "RPBE-D3": -0.96, "HSE06-D3": -1.18, "ωB97M-V": -1.07}, {"member": "bare tetragonal SrTiO₃(001), SrO-ended", "note": "0.8 per nm²; S bonded to the surface's Sr at 3.18 Å; the search also met a lower product of a reaction, at -1.85 eV in r²SCAN+rVV10; its class is unchecked against measurements", "r²SCAN+rVV10": -0.67, "rev-vdW-DF2": -0.59, "RPBE-D3": -0.6, "HSE06-D3": -0.83, "ωB97M-V": -0.66}], "agreement": {"margin": 0.05, "all methods": {"on_each_member's_sign": {"agree": 5, "disagree": 0}, "on_each_pair's_order": {"agree": 8, "disagree": 0, "too_close_to_tell": 2}}, "rev-vdW-DF2 against r²SCAN+rVV10": {"on_each_member's_sign": {"agree": 5, "disagree": 0}, "on_each_pair's_order": {"agree": 9, "disagree": 0, "too_close_to_tell": 1}, "mean_difference": 0.128, "mean_absolute_difference_as_percent_of_the_mean_size": 12.6, "mean_absolute_difference_in_changes_between_members_as_percent_of_their_mean_size": 12.7}, "RPBE-D3 against r²SCAN+rVV10": {"on_each_member's_sign": {"agree": 5, "disagree": 0}, "on_each_pair's_order": {"agree": 8, "disagree": 0, "too_close_to_tell": 2}, "mean_difference": 0.108, "mean_absolute_difference_as_percent_of_the_mean_size": 10.7, "mean_absolute_difference_in_changes_between_members_as_percent_of_their_mean_size": 18.6}, "HSE06-D3 against r²SCAN+rVV10": {"on_each_member's_sign": {"agree": 5, "disagree": 0}, "on_each_pair's_order": {"agree": 8, "disagree": 0, "too_close_to_tell": 2}, "mean_difference": -0.146, "mean_absolute_difference_as_percent_of_the_mean_size": 14.4, "mean_absolute_difference_in_changes_between_members_as_percent_of_their_mean_size": 24.6}, "ωB97M-V against r²SCAN+rVV10": {"on_each_member's_sign": {"agree": 5, "disagree": 0}, "on_each_pair's_order": {"agree": 9, "disagree": 0, "too_close_to_tell": 1}, "mean_difference": 0.0, "mean_absolute_difference_as_percent_of_the_mean_size": 1.2, "mean_absolute_difference_in_changes_between_members_as_percent_of_their_mean_size": 8.5}}}]}